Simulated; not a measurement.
{"formula": "LaTa2Ni9", "space_group": "R-3m", "property": "plasma frequency and Fermi velocity", "method": {"name": "r²SCAN", "program": "The DFT code and BoltzTraP2 26.3.1", "known_error": "In our tests on 28 metals, its plasma frequencies missed the measured ones by 13% in the median and were mostly too high, most of all in the magnets Fe and FeSn, at 1.7 and 2.6 times the measured."}, "notes": ["BoltzTraP2 interpolated the bands from 1030 irreducible k-points. The sums over the Fermi surface are at 300 K, without spin–orbit coupling. The plasma frequency is Drude's, unscreened. All electrons are taken to have one mean free path λ, which isn't calculated. Correlations that make electrons heavier are left out."], "values": {"plasma_frequency_eV": 2.55, "rms_fermi_velocity_1e5_m_per_s": 2.24, "resistivity_times_mean_free_path_1e-16_ohm_m2": 18.2, "lowest_plasma_frequency_eV": 2.38, "highest_plasma_frequency_eV": 2.86, "resistivity_times_mean_free_path_along_best_axis_1e-16_ohm_m2": 15.4, "resistivity_times_mean_free_path_along_worst_axis_1e-16_ohm_m2": 20.0}, "structure": {"cell": {"a": 4.817, "c": 23.521}, "sites": [["La", "3a", 0, 0, 0], ["Ta", "6c", 0, 0, 0.1439], ["Ni", "3b", 0, 0, 0.5], ["Ni", "6c", 0, 0, 0.3334], ["Ni", "18h", 0.1638, 0.8362, 0.2449]], "relaxed_in": "r²SCAN", "starting_structure": "a guess, made by putting other elements into a known structure and scaling its cell"}, "ground_state": {"method": "r²SCAN", "program": "dft", "energy_above_hull_meV_per_atom": 104, "magnetic_order": "none"}, "notes_on_the_results": {"notes": ["The plasma frequency is 2.38 eV in the ab plane and 2.86 along c, with a root mean square of 2.55. On their own k-mesh, these sums have 0.65 states per eV and atom at the Fermi level.", "The resistivity times λ is 20.0 × 10⁻¹⁶ Ω m² in the ab plane and 15.4 along c, with a harmonic mean of 18.2."]}, "run_times": {"this_property": ["r²SCAN single point with band energies (12 atoms, 256 k-points, bands at 58 k-points): 17 s on 4 vCPUs (AMD EPYC).", "r²SCAN single point with band energies, 7 runs (12 atoms, 256 k-points): from 10 s (bands at 144 k-points) to 28 s (bands at 515 k-points) on 16 vCPUs, summing to 2.1 min.", "BoltzTraP2, band interpolation and Boltzmann transport, 4 runs (12 atoms, 11 bands): from 6 s (58 irreducible k-points) to 13 s (1,030 irreducible k-points) on 4 vCPUs (AMD EPYC), summing to 32 s.", "Together these used 37 vCPU-minutes."]}}